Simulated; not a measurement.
{"series": "Selective deposition: Ru(dmbd)(CO)₃ [tricarbonyl(2,3-dimethylbutadiene)ruthenium] on a layer of each inhibitor on amorphous Si₃N₄ with 4.3 NH₂ and 4.3 NH per nm²", "what_changes": "the inhibitor", "about": "These values are gathered from the members' own records, and the series may have further members that aren't given here. A pair of members is compared in the methods that have both. The methods disagree on it if two put it in opposite orders, each by more than any stated margin, and it's otherwise too close to tell if one is within that margin. Signs are counted likewise. A percentage is null where the mean size is within the margin. Agreement between methods doesn't show that they're right.", "quantities": [{"quantity": "the whole precursor's adsorption energy on the full layer, in eV", "methods_and_checks": ["Plane-wave PAW DFT on slabs in the DFT code. Learned potentials proposed the structures, r²SCAN+rVV10 converged them, and any other method is a single point on those. Energies have no zero-point terms. Each member has the fastest of its searched reactions, by transition-state theory at 250 °C and 10 Pa, so the sort can change along the series. A product can fall back until its by-product leaves, or until a further step uses it up, which is assumed to take a second. An H atom that splits off an arriving molecule on a metal is assumed not to return. The layer is one packing in a small periodic cell, on an ideal slab, and a missing molecule repeats in every cell. A real layer has a range of gaps, and boundaries and dirt, and can spread aside to make room. A co-reactant can also change it, as by hydrolysing a silane's remaining ligands. So these numbers don't say whether a real film grows. No barrier in a layer has been checked against a measurement. Forty cases on layers were searched again, from another seed and with twice the effort. In r²SCAN+rVV10, 76 bound states moved by 0.06 eV on average (5% of the binding), and three were lower by 0.2 to 0.9 eV. 126 reactions' tops moved by 0.15 eV (13% of their mean distance from the gas's level): 12 were lower by 0.2 to 1.3 eV, and 14 higher by 0.2 to 1.0. So the fastest rate at 250 °C moved over a hundredfold on 17 of 75 faces. Both searches share their potentials and their rules for sites, and can miss the same path. These are calculated steps on ideal slabs, and no forecast of whether or where a film grows, even where the methods agree. A rule that we built on such steps called 22 of 50 published cases of selective deposition rightly (44%), where always saying “no selectivity” gets 25."], "members": [{"member": "AcOH [acetic acid]", "r²SCAN+rVV10": -0.73, "rev-vdW-DF2": -0.61, "optB88-vdW": -0.92, "HSE06-D3(BJ)": -0.71, "ωB97M-V": -0.8}, {"member": "Hacac [acetylacetone (enol)]", "r²SCAN+rVV10": -0.59, "rev-vdW-DF2": -0.53, "optB88-vdW": -0.77, "HSE06-D3(BJ)": -0.61}]}, {"quantity": "the energy of the fastest reaction's top on the full layer, from the reactants, in eV", "methods_and_checks": ["Plane-wave PAW DFT on slabs in the DFT code. Learned potentials proposed the structures, r²SCAN+rVV10 converged them, and any other method is a single point on those. Energies have no zero-point terms. Each member has the fastest of its searched reactions, by transition-state theory at 250 °C and 10 Pa, so the sort can change along the series. A product can fall back until its by-product leaves, or until a further step uses it up, which is assumed to take a second. An H atom that splits off an arriving molecule on a metal is assumed not to return. The layer is one packing in a small periodic cell, on an ideal slab, and a missing molecule repeats in every cell. A real layer has a range of gaps, and boundaries and dirt, and can spread aside to make room. A co-reactant can also change it, as by hydrolysing a silane's remaining ligands. So these numbers don't say whether a real film grows. No barrier in a layer has been checked against a measurement. Forty cases on layers were searched again, from another seed and with twice the effort. In r²SCAN+rVV10, 76 bound states moved by 0.06 eV on average (5% of the binding), and three were lower by 0.2 to 0.9 eV. 126 reactions' tops moved by 0.15 eV (13% of their mean distance from the gas's level): 12 were lower by 0.2 to 1.3 eV, and 14 higher by 0.2 to 1.0. So the fastest rate at 250 °C moved over a hundredfold on 17 of 75 faces. Both searches share their potentials and their rules for sites, and can miss the same path. These are calculated steps on ideal slabs, and no forecast of whether or where a film grows, even where the methods agree. A rule that we built on such steps called 22 of 50 published cases of selective deposition rightly (44%), where always saying “no selectivity” gets 25."], "members": [{"member": "AcOH [acetic acid]", "note": "Ru(dmbd)(CO)₃ → RuC₉H₁₀O₃(NH₂)*, with what it took from the face in brackets.", "rev-vdW-DF2": 1.08, "optB88-vdW": 0.81, "HSE06-D3(BJ)": 0.96, "ωB97M-V": 0.97}, {"member": "Hacac [acetylacetone (enol)]", "note": "[C₅H₇O₂]* + Ru(dmbd)(CO)₃ → [C₅H₇O₂]Ru(dmbd)(CO)₂* + CO, where the inhibitor's group is in square brackets.", "r²SCAN+rVV10": 1.01, "rev-vdW-DF2": 1.06, "optB88-vdW": 0.78, "HSE06-D3(BJ)": 1.12}]}, {"quantity": "the whole precursor's adsorption energy on the layer with one molecule missing, in eV", "methods_and_checks": ["Plane-wave PAW DFT on slabs in the DFT code. Learned potentials proposed the structures, r²SCAN+rVV10 converged them, and any other method is a single point on those. Energies have no zero-point terms. Each member has the fastest of its searched reactions, by transition-state theory at 250 °C and 10 Pa, so the sort can change along the series. A product can fall back until its by-product leaves, or until a further step uses it up, which is assumed to take a second. An H atom that splits off an arriving molecule on a metal is assumed not to return. The layer is one packing in a small periodic cell, on an ideal slab, and a missing molecule repeats in every cell. A real layer has a range of gaps, and boundaries and dirt, and can spread aside to make room. A co-reactant can also change it, as by hydrolysing a silane's remaining ligands. So these numbers don't say whether a real film grows. No barrier in a layer has been checked against a measurement. Forty cases on layers were searched again, from another seed and with twice the effort. In r²SCAN+rVV10, 76 bound states moved by 0.06 eV on average (5% of the binding), and three were lower by 0.2 to 0.9 eV. 126 reactions' tops moved by 0.15 eV (13% of their mean distance from the gas's level): 12 were lower by 0.2 to 1.3 eV, and 14 higher by 0.2 to 1.0. So the fastest rate at 250 °C moved over a hundredfold on 17 of 75 faces. Both searches share their potentials and their rules for sites, and can miss the same path. These are calculated steps on ideal slabs, and no forecast of whether or where a film grows, even where the methods agree. A rule that we built on such steps called 22 of 50 published cases of selective deposition rightly (44%), where always saying “no selectivity” gets 25."], "members": [{"member": "AcOH [acetic acid]", "r²SCAN+rVV10": -0.78, "rev-vdW-DF2": -0.68, "HSE06-D3(BJ)": -0.82, "ωB97M-V": -0.82}, {"member": "Hacac [acetylacetone (enol)]", "r²SCAN+rVV10": -0.78, "rev-vdW-DF2": -0.71, "optB88-vdW": -1.08, "HSE06-D3(BJ)": -0.71, "ωB97M-V": -0.86}]}, {"quantity": "the energy of the fastest reaction's top on the layer with one molecule missing, from the reactants, in eV", "methods_and_checks": ["Plane-wave PAW DFT on slabs in the DFT code. Learned potentials proposed the structures, r²SCAN+rVV10 converged them, and any other method is a single point on those. Energies have no zero-point terms. Each member has the fastest of its searched reactions, by transition-state theory at 250 °C and 10 Pa, so the sort can change along the series. A product can fall back until its by-product leaves, or until a further step uses it up, which is assumed to take a second. An H atom that splits off an arriving molecule on a metal is assumed not to return. The layer is one packing in a small periodic cell, on an ideal slab, and a missing molecule repeats in every cell. A real layer has a range of gaps, and boundaries and dirt, and can spread aside to make room. A co-reactant can also change it, as by hydrolysing a silane's remaining ligands. So these numbers don't say whether a real film grows. No barrier in a layer has been checked against a measurement. Forty cases on layers were searched again, from another seed and with twice the effort. In r²SCAN+rVV10, 76 bound states moved by 0.06 eV on average (5% of the binding), and three were lower by 0.2 to 0.9 eV. 126 reactions' tops moved by 0.15 eV (13% of their mean distance from the gas's level): 12 were lower by 0.2 to 1.3 eV, and 14 higher by 0.2 to 1.0. So the fastest rate at 250 °C moved over a hundredfold on 17 of 75 faces. Both searches share their potentials and their rules for sites, and can miss the same path. These are calculated steps on ideal slabs, and no forecast of whether or where a film grows, even where the methods agree. A rule that we built on such steps called 22 of 50 published cases of selective deposition rightly (44%), where always saying “no selectivity” gets 25."], "members": [{"member": "AcOH [acetic acid]", "note": "[C₂H₃O₂]* + Ru(dmbd)(CO)₃ → [C₂H₃O₂]Ru(dmbd)(CO)₂* + CO, where the inhibitor's group is in square brackets.", "r²SCAN+rVV10": 1.01, "rev-vdW-DF2": 1.14, "optB88-vdW": 0.79, "HSE06-D3(BJ)": 1.13, "ωB97M-V": 0.89}, {"member": "Hacac [acetylacetone (enol)]", "note": "[C₅H₇O₂]* + Ru(dmbd)(CO)₃ → [C₅H₇O₂]Ru(dmbd)(CO)₂* + CO, where the inhibitor's group is in square brackets.", "r²SCAN+rVV10": 1.09, "rev-vdW-DF2": 1.17, "optB88-vdW": 0.89, "HSE06-D3(BJ)": 1.21, "ωB97M-V": 1.07}], "agreement": {"margin": 0.1, "all methods": {"on_each_member's_sign": {"agree": 2, "disagree": 0}, "on_each_pair's_order": {"agree": 0, "disagree": 0, "too_close_to_tell": 1}}, "rev-vdW-DF2 against r²SCAN+rVV10": {"on_each_member's_sign": {"agree": 2, "disagree": 0}, "on_each_pair's_order": {"agree": 0, "disagree": 0, "too_close_to_tell": 1}, "mean_difference": 0.105, "mean_absolute_difference_as_percent_of_the_mean_size": 10.0, "mean_absolute_difference_in_changes_between_members_as_percent_of_their_mean_size": null}, "optB88-vdW against r²SCAN+rVV10": {"on_each_member's_sign": {"agree": 2, "disagree": 0}, "on_each_pair's_order": {"agree": 0, "disagree": 0, "too_close_to_tell": 1}, "mean_difference": -0.21, "mean_absolute_difference_as_percent_of_the_mean_size": 20.0, "mean_absolute_difference_in_changes_between_members_as_percent_of_their_mean_size": null}, "HSE06-D3(BJ) against r²SCAN+rVV10": {"on_each_member's_sign": {"agree": 2, "disagree": 0}, "on_each_pair's_order": {"agree": 0, "disagree": 0, "too_close_to_tell": 1}, "mean_difference": 0.12, "mean_absolute_difference_as_percent_of_the_mean_size": 11.4, "mean_absolute_difference_in_changes_between_members_as_percent_of_their_mean_size": null}, "ωB97M-V against r²SCAN+rVV10": {"on_each_member's_sign": {"agree": 2, "disagree": 0}, "on_each_pair's_order": {"agree": 0, "disagree": 0, "too_close_to_tell": 1}, "mean_difference": -0.07, "mean_absolute_difference_as_percent_of_the_mean_size": 6.7, "mean_absolute_difference_in_changes_between_members_as_percent_of_their_mean_size": null}}}]}